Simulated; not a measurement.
{"property": "nucleation of a metal on a surface: a small cluster, flat against heaped", "metal": "Pt", "atoms": 6, "substrate": "Mo(110)", "series": ["Pt clusters on Mo(110), by the number of atoms", "Clusters of 6 atoms on Mo(110), by the metal", "Clusters of 6 Pt atoms, by the substrate"], "slab": "The slab was cut from the bulk crystal, and its lowest 48 atoms are held. Its cell has 96 atoms.", "method": "Plane-wave PAW DFT, with a dipole correction, a 3×3 k-mesh and 0.15 eV of Gaussian smearing, from which the energies are extrapolated to none. r²SCAN+rVV10 (cutoff 570 eV) chose the structures. RPBE (420 eV) and PBEsol (420 eV) relaxed those again wherever they give a value, with no wider search. Each of these has its own lattice constant. In the DFT code each final energy had a search for lower electronic states with collinear spins, which doesn't try every magnetic order. There is no spin–orbit, zero-point or thermal term, and no vibrations were calculated. The free atom is in each method's lowest state, which needn't be the real atom's.", "search": "The learned potentials PET-MAD-S v1.6.0 and PET-OMat-S v1.0.0 (with D3) relaxed 200 random, grown and altered starts, and any that split or came within 4.3 Å of its periodic image was dropped. r²SCAN+rVV10 at 450 eV on a 2×2 k-mesh shifted off Γ began to relax 14 of their low structures, and went on with 4, of which 3 had the full settings. A potential also chose some of the relaxations' steps, but every structure here ends on DFT's own forces (at most 0.06 eV/Å, or 0.08 in the other relaxed methods).", "definitions": "A cluster is heaped if an atom sits on top of others, or stands over 1.2 Å above one and clearly further from the slab, so an upright one counts. Any other is called flat, and can be tilted, puckered or even three-dimensional. Either may be a saddle. One under which a bond of the slab has parted counts apart, as reacted. Reactions, alloying and defects weren't searched for. But for their difference, the energies are of the lower of flat and heaped, and a positive binding is a gain.", "known_errors": "This method missed our own marks against measurements. In r²SCAN+rVV10, dimers' binding on metals had a median error of 47% (0.09 eV; always guessing the measured median gives 34%), too strong in 6 of 14, with the right sign in 10 of 11 changes over 0.1 eV. Lone atoms' binding, nearly all on metals, had a median error of 26% (0.53 eV; always guessing the measured median gives 15%), too strong in 21 of 26, with the right sign in 48 of 62 changes over 0.1 eV. Whether the flat cluster of six is the lower gave the observed wetting in 50 of 59 pairs, and wrongly said 'wets' in 9 and 'does not wet' in 0, while guessing that metals alone are wetted gets 50. No nitride, silica or passivated face was among these. A search of twice the effort from another seed, on 25 random pairs of this sort, ended over 0.1 eV lower for 8 of 129 structures and as much higher for 1 (by at most 1.2 eV, or 11% of that one's binding against free atoms). It found 6 forms that the first hadn't, and missed 3. With a denser mesh (and a metal one layer thicker) or a wider sheet, the binding per atom of 12 clusters of four against free atoms moved by at most 0.09 eV (2%). Heaped less flat moved by at most 0.11 eV (10% of its mean size), but for one case whose new search missed the lowest heap, by 2.0 eV.", "doubts": ["Some of these results are doubtful; see the notes after them."], "energies_eV": {"heaped less flat, for the whole cluster (positive if flat is lower)": {"r²SCAN+rVV10": 2.49, "RPBE": 2.32, "PBEsol": 2.37}, "binding per atom, against lone adatoms": {"r²SCAN+rVV10": 0.2, "RPBE": 0.09, "PBEsol": 0.23}, "binding of the last atom, against a lone adatom": {"r²SCAN+rVV10": 0.3, "RPBE": 0.15, "PBEsol": 0.32}, "energy per atom over the bulk metal": {"r²SCAN+rVV10": -0.76, "RPBE": -0.96, "PBEsol": -0.72}, "binding per atom, against free atoms": {"r²SCAN+rVV10": 6.87, "RPBE": 5.78, "PBEsol": 7.13}, "binding against two clusters, of 4 and 2 atoms": {"r²SCAN+rVV10": 0.56, "RPBE": 0.37, "PBEsol": 0.56}, "binding against two clusters, of 3 and 3 atoms": {"r²SCAN+rVV10": 0.58, "RPBE": 0.4, "PBEsol": 0.59}}, "agreement_on_the_sign": {"heaped less flat, for the whole cluster (positive if flat is lower)": "all 3 methods agree", "binding per atom, against lone adatoms": "all 3 methods agree"}, "structures_in_r²SCAN+rVV10": {"surface_cell_ang": [[10.89, -7.7], [7.26, 10.27]], "flat": {"shape": "a line", "raised_atoms": 0, "distances_between_neighbours_ang": [2.71, 2.71, 2.71, 2.74, 2.74], "each_atom's_nearest_in_the_slab_ang": ["Mo 2.51, Mo 2.54, Mo 2.84, Mo 2.87", "Mo 2.56, Mo 2.57, Mo 2.83, Mo 2.87", "Mo 2.55, Mo 2.55, Mo 2.85, Mo 2.87", "Mo 2.55, Mo 2.55, Mo 2.85, Mo 2.86", "Mo 2.55, Mo 2.57, Mo 2.83, Mo 2.87", "Mo 2.51, Mo 2.54, Mo 2.84, Mo 2.86"], "heights_over_the_clean_slab's_highest_atom_but_H_ang": [1.91, 1.94, 1.95, 1.95, 1.95, 1.91], "largest_move_of_a_slab_atom_but_H_ang": 0.2, "bader_charge_e": -4.24, "atoms'_Hirshfeld_moments_muB": [0.0, 0.0, 0.0, 0.0, 0.0, 0.0], "moment_of_the_cell_muB": 0.0, "work_function_eV": 4.61, "binding_within_the_cluster_lifted_off_and_frozen_eV": 11.07, "binding_of_that_frozen_cluster_to_the_slab_eV": 30.16, "distance_to_its_periodic_image_ang": 5.2, "atoms_from_its_middle_ang": ["Pt 6.80 0.05 -0.02", "Pt 4.06 0.01 0.01", "Pt 1.36 0.00 0.01", "Pt -1.35 0.00 0.01", "Pt -4.06 -0.01 0.01", "Pt -6.80 -0.05 -0.02"], "nearest_slab_atoms_ang": ["Mo -7.80 -1.37 -1.91", "Mo 7.81 1.37 -1.91", "Mo 5.75 -1.37 -1.85", "Mo -5.75 1.37 -1.85", "Mo 2.43 1.37 -1.85", "Mo -2.43 -1.37 -1.85", "Mo -0.30 1.38 -1.86", "Mo 0.30 -1.38 -1.86", "Mo -3.02 1.38 -1.86", "Mo 3.02 -1.39 -1.86", "Mo 5.12 1.41 -1.87", "Mo -5.12 -1.41 -1.87", "Mo -8.55 1.27 -1.87", "Mo 8.55 -1.27 -1.87"]}, "heaped": {"shape": "three-dimensional", "raised_atoms": 1, "distances_between_neighbours_ang": [2.58, 2.59, 2.76, 2.79, 2.8, 2.81, 2.82, 2.83, 2.86], "each_atom's_nearest_in_the_slab_ang": ["Mo 2.46, Mo 2.59", "Mo 2.59, Mo 2.61, Mo 2.88, Mo 2.94", "Mo 2.49, Mo 2.53", "Mo 2.47, Mo 2.60, Mo 2.81", "Mo 2.53, Mo 2.55, Mo 2.87, Mo 2.88", "Mo 3.72"], "heights_over_the_clean_slab's_highest_atom_but_H_ang": [1.96, 2.05, 1.91, 1.92, 1.97, 3.79], "largest_move_of_a_slab_atom_but_H_ang": 0.23, "bader_charge_e": -3.5, "atoms'_Hirshfeld_moments_muB": [0.0, 0.0, 0.0, 0.0, 0.0, 0.0], "moment_of_the_cell_muB": 0.0, "work_function_eV": 4.79, "binding_within_the_cluster_lifted_off_and_frozen_eV": 16.03, "binding_of_that_frozen_cluster_to_the_slab_eV": 22.7, "distance_to_its_periodic_image_ang": 7.0, "atoms_from_its_middle_ang": ["Pt -0.28 -1.69 -0.31", "Pt -1.00 1.07 -0.22", "Pt -3.79 1.00 -0.36", "Pt 1.75 1.28 -0.35", "Pt 2.52 -1.44 -0.30", "Pt 0.80 -0.23 1.52"], "nearest_slab_atoms_ang": ["Mo -1.15 -2.91 -2.27", "Mo 2.70 2.48 -2.28", "Mo -4.77 -0.31 -2.23", "Mo -2.68 2.41 -2.14", "Mo 3.57 -0.09 -2.17", "Mo 1.58 -2.90 -2.16", "Mo -0.03 2.46 -2.17", "Mo 0.73 -0.24 -2.19", "Mo -2.02 -0.34 -2.16", "Mo -5.55 2.35 -2.18", "Mo 4.31 -2.74 -2.15"]}}, "lone_adatom": {"binding_against_the_free_atom_eV": {"r²SCAN+rVV10": 6.67, "RPBE": 5.69, "PBEsol": 6.9}, "in_r²SCAN+rVV10": {"each_atom's_nearest_in_the_slab_ang": ["Mo 2.51, Mo 2.51, Mo 2.87, Mo 2.87"], "heights_over_the_clean_slab's_highest_atom_but_H_ang": [1.89], "largest_move_of_a_slab_atom_but_H_ang": 0.11, "bader_charge_e": -0.81, "atoms'_Hirshfeld_moments_muB": [0.0], "moment_of_the_cell_muB": 0.0, "work_function_eV": 4.67}}, "free_atom's_unpaired_electrons": {"r²SCAN+rVV10": 2.0, "RPBE": 2.0, "PBEsol": 2.0}, "bulk_metal_cohesive_energy_eV": {"r²SCAN+rVV10": 6.11, "RPBE": 4.83, "PBEsol": 6.41}, "clean_slab_in_r²SCAN+rVV10": {"work_function_eV": 4.75}, "other_runs": "Those of the lone adatom, the clean slab and the other references are in this pair's record of two atoms, and each smaller cluster's in its own.", "notes_on_the_results": {"doubts": ["The program questioned the state or energy of the free atom in PBEsol (fractionally_occupied_shell)."]}, "run_times": ["search for a cluster's structures on the learned potential PET-MAD-S v1.6.0 (102 atoms): 397 s on 8 vCPUs (Intel Xeon).", "search for a cluster's structures on the learned potential PET-OMat-S v1.0.0 (102 atoms): 240 s on 8 vCPUs (Intel Xeon).", "r²SCAN+rVV10 points of a first look at a cluster (first steps chosen on PET-MAD-S v1.6.0, corrected to them), in the DFT code, 7 runs (102 atoms): 162 to 487 s each on 8 vCPUs (AMD EPYC, AMD EPYC 9755).", "r²SCAN+rVV10 points of a first look at a cluster (first steps chosen on PET-OMat-S v1.0.0, corrected to them), in the DFT code, 7 runs (102 atoms): 305 to 494 s each on 8 vCPUs (AMD EPYC 9755).", "r²SCAN+rVV10 points that relax a cluster (first steps chosen on PET-OMat-S v1.0.0, corrected to them), in the DFT code, 2 runs (102 atoms): 222 to 1,614 s each on 8 vCPUs (AMD EPYC, AMD EPYC 9755).", "r²SCAN+rVV10 points that relax a cluster (first steps chosen on PET-MAD-S v1.6.0, corrected to them), in the DFT code, 2 runs (102 atoms): 182 to 591 s each on 8 vCPUs (AMD EPYC 9755).", "r²SCAN+rVV10 points that relax a cluster, with the search for lower states (first steps chosen on PET-OMat-S v1.0.0, corrected to them), in the DFT code, 2 runs (102 atoms): 1,032 to 2,089 s each on 32 vCPUs (Intel Xeon).", "r²SCAN+rVV10 points that relax a cluster, with the search for lower states (first steps chosen on PET-MAD-S v1.6.0, corrected to them), in the DFT code (102 atoms): 1,512 s on 32 vCPUs (AMD EPYC 9755).", "RPBE points that relax a cluster, with the search for lower states (first steps chosen on PET-OMat-S v1.0.0, corrected to them), in the DFT code (102 atoms): 394 s on 32 vCPUs (AMD EPYC 9755).", "PBEsol points that relax a cluster, with the search for lower states (first steps chosen on PET-OMat-S v1.0.0, corrected to them), in the DFT code (102 atoms): 524 s on 32 vCPUs (AMD EPYC 9755).", "r²SCAN+rVV10 single points of a cluster lifted off its slab, with the search for lower states, in the DFT code, 2 runs (6 atoms): 1,237 to 6,624 s each on 8 vCPUs (AMD EPYC 9755, Intel Xeon).", "RPBE points that relax a cluster, with the search for lower states (first steps chosen on PET-MAD-S v1.6.0, corrected to them), in the DFT code (102 atoms): 991 s on 32 vCPUs (Intel Xeon).", "PBEsol points that relax a cluster, with the search for lower states (first steps chosen on PET-MAD-S v1.6.0, corrected to them), in the DFT code (102 atoms): 1,778 s on 32 vCPUs (Intel Xeon)."]}